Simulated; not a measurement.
{"material": "R-3m Ba₃P₂O₈(0001) on F-43m InSb(111)A", "family": "junctions of semiconductors and insulators", "design": {"substrate": "InSb", "film": "Ba3P2O8", "fit": 1}, "method": "One abrupt interface between two stoichiometric slabs in vacuum, at 0 K, with the film strained to the substrate. Indices are on the axes of each space group's standard setting. Each crystal was relaxed beforehand in r²SCAN+rVV10 in VASP. The learned potential PET-MAD ranked its faces and endings, and with D3 chose the arrangement, and but for magnetic metals and some other magnets set the film's thinning and inner displacements and each slab's far face, which DFT holds as they are. r²SCAN+rVV10 in our DFT code (PAW, 480 eV, dipole correction) relaxed up to 6 Å on each side of the interface, and the same atoms of each slab alone, for up to three pairs of endings. The values are those of the pair with the highest work of separation less the cost of its two cuts, which is the potential's. Band edges are those of the unstrained bulk crystals in HSE06, plus any spin–orbit shift, lined up by the atoms' potentials in each slab's middle, and followed to the interface along any field there. The spin–orbit shifts of InSb are HSE06's own, on that build. They're how far the whole zone's edges move, against the mean potential, when the coupling is turned on. The spin–orbit shifts of Ba₃P₂O₈ are from r²SCAN in VASP. A bare slab's levels follow its field only until a band edge reaches the Fermi level, but the dipole follows it all the way, as the joined cell's levels do.", "check_against_measurements": {"summary": "The valence offsets were compared with published measurements on 103 pairs, whatever face was measured, and the conduction offsets on 40, many of them derived from measured gaps. They were 0.91 and 0.93 eV off (root mean square). Half of the valence offsets were within 0.38 eV, but 19 missed by over 1 eV, and the worst by 3.9 eV. Sorted afterwards, those with a face that is said to be made neutral by a partly filled plane, or with a warning of a field, did no better than predicting no change, and those with a gap of over 6 eV were about 1.2 eV off. The work and the dipole are unchecked. About a fifth of the library was added after this comparison: most of its magnets, ordered alloys and semimetals, every crystal of over 24 atoms, and those with Pr, Nd or a noble gas.", "properties": {"valence offset": {"bar": "missed, with a mean error in a change of 0.92 eV, against a bar of 0.35 and 1.76 for predicting no change", "least_change_taken_as_resolved": "0.95 eV"}, "conduction offset": {"bar": "missed, with a mean error in a change of 0.70 eV, against a bar of 0.35 and 1.42 for predicting no change", "least_change_taken_as_resolved": "0.95 eV"}}}, "known_limit": "Our DFT code often warns that a k-mesh, which is shifted off Γ, lacks the crystal's symmetry. For 107 bulk crystals with that warning, the HSE06 gaps were within 0.1 eV of VASP's. Its effect on the slabs is untested.", "warnings": ["Nothing tests how far the two crystals would react in time, or whether this interface could be grown. Other faces, endings or oxygen contents can give very different values."], "caution": "Some of these results are doubtful; see the notes after them.", "substrate": {"formula": "InSb", "space_group": "F-43m", "lattice_lengths_A": [6.528, 6.528, 6.528], "face": "(111)A", "cells_in_the_ending": 4, "outer_planes_before_relaxing": "In₃, Sb₄ at 0.9 Å", "on_the_relaxed_bare_face": "each element's outermost atom lies at a depth of 0.0 Å for In and 0.0 Å for Sb", "hse06_gap_eV": 0.06, "r2scan_rvv10_gap_without_spin_orbit_coupling_eV": 0.09, "spin_orbit_coupling_included": true, "bare_ionisation_energy_eV": null, "bare_electron_affinity_eV": null}, "film": {"formula": "Ba3P2O8", "space_group": "R-3m", "lattice_lengths_A": [5.575, 5.575, 20.902], "face": "(0001)", "cells_in_the_ending": 1, "outer_planes_before_relaxing": "Ba, O₃ at 0.5 Å, P at 1.1 Å, BaO₂ at 2.6 Å", "on_the_relaxed_bare_face": "each element's outermost atom lies at a depth of 0.0 Å for Ba, 0.5 Å for O and 1.0 Å for P", "note": "The lattice lengths are the unstrained crystal's, and the bare levels the strained film's.", "hse06_gap_eV": 7.06, "r2scan_rvv10_gap_without_spin_orbit_coupling_eV": 5.98, "spin_orbit_coupling_included": true, "bare_ionisation_energy_eV": 4.84, "bare_electron_affinity_eV": -2.22}, "fit": "3 cells of Ba₃P₂O₈(0001) on 4 of InSb(111)A, with [1-100] along [10-1], in 73.8 Å² and 165 atoms; the film is strained by −4.4% and −4.4% in the plane and +3.9% along its normal", "values": {"valence_offset_eV": -2.61, "conduction_offset_eV": 4.38, "work_of_separation_J_per_m2": 0.44, "shortest_distance_across_A": 2.25, "interface_dipole_eV": -2.05, "alignment": "straddling (type I), with the lower conduction edge in InSb and the higher valence edge in InSb"}, "standard_errors": {}, "definitions": {"valence_offset_eV": "The film's valence edge less the substrate's.", "conduction_offset_eV": "The film's conduction edge less the substrate's.", "work_of_separation_J_per_m2": "The energy to part the interface into two relaxed slabs, with the film still strained.", "shortest_distance_across_A": "The shortest distance between an atom of the substrate and one of the film.", "interface_dipole_eV": "How far joining raises the film's levels against the substrate's, from where a common vacuum level puts them."}, "search": ["the learned potential PET-MAD, with D3's dispersion, relaxed 32 placings of 2 pairs of endings, and has a work of separation of 0.42 J/m² for this one", "InSb(111)A is made neutral by a partly filled outer plane, and ends, before relaxing and in 4 cells of its face, in In₃, Sb₄ at 0.9 Å", "Ba₃P₂O₈ ends, before relaxing and in one cell of its face, in Ba, O₃ at 0.5 Å, P at 1.1 Å, BaO₂ at 2.6 Å"], "other_endings": ["in the same DFT with InSb ending in Sb, In₄ at 2.8 Å, which ranks 0.24 J/m² behind: valence offset −2.22 eV, conduction offset +4.77 eV, dipole −1.65 eV and work of separation 0.29 J/m², with a bare ionisation energy of 4.23 eV for InSb and O–Sb nearest across (its joined cell's furthest atom, of Sb, moved 2.67 Å; less sure, for a rearranged joined cell and a rearranged bare slab)"], "bonding": "shortest distance across 2.25 Å (O–In, the film's atom first); contacts within 1.17 times their covalent radii and 0.7 Å of both atoms' shortest: O–In 1.4 per nm² at 2.25 Å, Ba–Sb 5.4 per nm² at 3.47–3.72 Å, Ba–In 4.1 per nm² at 3.77–4.08 Å", "structure": {"cell_A": [[9.231, 0.0, 0.0], [-4.616, 7.995, 0.0], [0.0, 0.0, 57.6]], "symbols": "In Sb Sb Sb Sb In In In In Sb Sb Sb Sb In In In In Sb Sb Sb Sb In In In In Sb Sb Sb Sb In In In In Sb Sb Sb Sb In In In In Sb Sb Sb Sb In In In Ba O O O P O Ba O P O O O Ba Ba O O O P O Ba O P O O O Ba Ba O O O P O Ba O P O O O Ba Ba O O O P O Ba O P O O O Ba Ba O O O P O Ba O P O O O Ba Ba O O O P O Ba O P O O O Ba Ba O O O P O Ba O P O O O Ba Ba O O O P O Ba O P O O O Ba Ba O O O P O Ba O P O O O Ba", "substrate_atoms": 48, "positions_from_the_learned_potential_A": [[9.19, 0.01, 6.59], [4.62, 7.98, 9.53], [-2.29, 3.99, 9.13], [0.0, 7.96, 9.13], [2.29, 4.0, 9.13], [2.42, 1.38, 10.19], [-0.0, 5.32, 10.17], [6.81, 1.38, 10.19], [4.62, 5.19, 10.19], [2.31, 1.33, 13.04], [0.0, 5.33, 13.04], [6.92, 1.33, 13.04], [4.62, 5.33, 13.04], [4.62, 2.66, 13.98], [2.31, 6.66, 13.98], [0.0, 2.66, 13.98], [-2.31, 6.66, 13.98], [4.62, 2.66, 16.81], [2.31, 6.66, 16.81], [0.0, 2.66, 16.81], [-2.31, 6.66, 16.81], [-2.31, 4.0, 17.75], [-4.62, 7.99, 17.75], [2.31, 4.0, 17.75], [0.0, 7.99, 17.75], [-2.31, 4.0, 20.58], [-4.62, 7.99, 20.58], [2.31, 4.0, 20.58], [0.0, 7.99, 20.58], [-0.0, 5.33, 21.52], [2.31, 1.33, 21.52], [4.62, 5.33, 21.52], [6.92, 1.33, 21.52], [0.01, 5.33, 24.36], [2.26, 1.32, 24.32], [4.61, 5.38, 24.32], [6.98, 1.32, 24.34], [2.31, 6.66, 25.35], [4.61, 2.67, 25.04], [-2.31, 6.66, 25.33], [0.02, 2.69, 25.39], [2.63, 6.84, 28.16], [4.56, 2.66, 27.87], [-2.58, 6.79, 28.19], [0.06, 2.37, 28.23], [-2.2, 4.0, 28.24], [0.03, 7.82, 28.23], [2.23, 4.12, 28.81], [1.48, 7.86, 51.01], [6.2, 2.53, 50.49], [8.35, 1.29, 50.49], [-0.89, 3.78, 50.49], [7.63, 2.53, 49.93], [7.63, 2.53, 48.39], [4.55, 7.87, 48.38], [1.48, 7.86, 48.31], [6.09, 5.2, 46.78], [2.92, 7.87, 46.23], [5.36, 6.44, 46.23], [0.76, 1.28, 46.23], [7.63, 2.53, 45.64], [4.55, 7.86, 43.87], [0.04, 2.52, 43.28], [6.82, 3.96, 43.29], [6.8, 1.12, 43.28], [6.09, 5.2, 42.73], [1.48, 2.53, 41.2], [7.63, 2.54, 41.14], [4.55, 7.86, 41.07], [4.55, 7.86, 39.54], [-3.24, 7.87, 38.98], [8.44, 1.11, 38.99], [3.84, 6.61, 38.98], [1.47, 2.53, 38.4], [7.63, 2.53, 36.63], [3.11, 7.86, 36.07], [5.26, 6.61, 36.07], [0.65, 1.12, 36.0], [4.54, 7.85, 35.5], [4.49, 7.77, 33.97], [1.5, 2.59, 33.88], [7.68, 2.57, 33.93], [7.69, 2.57, 32.39], [-0.11, 2.64, 31.83], [6.93, 3.8, 31.83], [7.0, 1.32, 31.83], [4.6, 7.98, 31.05], [1.48, 2.53, 51.01], [1.58, 5.2, 50.49], [3.73, 3.96, 50.49], [3.73, 6.44, 50.49], [3.01, 5.2, 49.93], [3.01, 5.19, 48.39], [4.55, 2.54, 48.38], [1.48, 2.53, 48.31], [1.48, 7.86, 46.78], [2.92, 2.54, 46.23], [5.36, 1.11, 46.23], [5.38, 3.95, 46.23], [3.01, 5.2, 45.64], [4.55, 2.53, 43.87], [4.65, 5.19, 43.28], [2.21, 6.62, 43.29], [2.19, 3.79, 43.28], [1.48, 7.86, 42.73], [6.09, 5.2, 41.2], [3.01, 5.2, 41.14], [4.55, 2.53, 41.07], [4.55, 2.53, 39.54], [5.99, 2.54, 38.98], [3.82, 3.78, 38.99], [3.84, 1.28, 38.98], [6.09, 5.2, 38.4], [3.01, 5.2, 36.63], [3.13, 2.54, 36.05], [5.29, 1.28, 36.08], [5.27, 3.79, 36.06], [4.57, 2.52, 35.52], [4.61, 2.51, 33.99], [5.99, 5.23, 33.85], [2.94, 4.87, 33.4], [3.03, 5.22, 31.91], [4.49, 5.28, 31.46], [2.29, 6.51, 31.6], [2.35, 4.08, 31.03], [4.65, 2.49, 31.34], [6.09, 5.2, 51.01], [-3.04, 7.86, 50.49], [-0.88, 6.62, 50.49], [3.73, 1.11, 50.49], [-1.6, 7.86, 49.93], [-1.6, 7.86, 48.39], [-0.06, 5.2, 48.38], [6.09, 5.2, 48.31], [1.48, 2.53, 46.78], [-1.7, 5.21, 46.23], [0.75, 3.78, 46.23], [0.76, 6.61, 46.23], [-1.6, 7.86, 45.64], [-0.06, 5.2, 43.87], [0.04, 7.85, 43.28], [2.21, 1.29, 43.29], [-2.43, 6.45, 43.28], [1.48, 2.53, 42.73], [1.48, 7.86, 41.2], [-1.6, 7.86, 41.14], [-0.06, 5.2, 41.07], [-0.06, 5.2, 39.54], [1.38, 5.21, 38.98], [-0.79, 6.44, 38.99], [-0.77, 3.95, 38.98], [1.47, 7.86, 38.4], [-1.6, 7.86, 36.63], [-1.51, 5.21, 36.01], [0.66, 3.97, 36.04], [0.66, 6.45, 36.05], [-0.07, 5.21, 35.48], [-0.03, 5.23, 33.95], [1.53, 7.82, 33.86], [-1.61, 7.93, 33.93], [-1.62, 7.92, 32.39], [-0.18, 7.88, 31.82], [2.32, 1.19, 31.82], [-2.36, 6.69, 31.85], [-0.19, 5.29, 31.2]], "relaxed_positions_A": [[9.19, 0.01, 6.59], [4.62, 7.98, 9.53], [-2.29, 3.99, 9.13], [0.0, 7.96, 9.13], [2.29, 4.0, 9.13], [2.42, 1.38, 10.19], [-0.0, 5.32, 10.17], [6.81, 1.38, 10.19], [4.62, 5.19, 10.19], [2.31, 1.33, 13.04], [0.0, 5.33, 13.04], [6.92, 1.33, 13.04], [4.62, 5.33, 13.04], [4.62, 2.66, 13.98], [2.31, 6.66, 13.98], [0.0, 2.66, 13.98], [-2.31, 6.66, 13.98], [4.62, 2.66, 16.81], [2.31, 6.66, 16.81], [0.0, 2.66, 16.81], [-2.31, 6.66, 16.81], [-2.31, 4.0, 17.75], [-4.62, 7.99, 17.75], [2.31, 4.0, 17.75], [0.0, 7.99, 17.75], [-2.31, 4.0, 20.58], [-4.62, 7.99, 20.58], [2.31, 4.0, 20.58], [0.0, 7.99, 20.58], [0.0, 5.33, 21.52], [2.31, 1.33, 21.52], [4.62, 5.33, 21.52], [6.92, 1.33, 21.52], [-0.0, 5.34, 24.36], [2.26, 1.32, 24.33], [4.61, 5.38, 24.33], [6.99, 1.32, 24.34], [2.29, 6.66, 25.37], [4.62, 2.66, 25.06], [-2.31, 6.66, 25.35], [0.02, 2.7, 25.41], [2.63, 6.82, 28.18], [4.58, 2.65, 27.89], [-2.61, 6.81, 28.2], [0.09, 2.38, 28.25], [-2.18, 4.02, 28.3], [0.02, 7.8, 28.3], [2.25, 4.11, 28.8], [1.47, 7.86, 51.01], [6.19, 2.53, 50.5], [8.35, 1.29, 50.5], [-0.89, 3.78, 50.5], [7.63, 2.53, 49.94], [7.63, 2.53, 48.4], [4.55, 7.87, 48.39], [1.47, 7.86, 48.32], [6.09, 5.2, 46.78], [2.91, 7.87, 46.23], [5.36, 6.44, 46.24], [0.76, 1.28, 46.23], [7.63, 2.53, 45.65], [4.55, 7.86, 43.88], [0.03, 2.52, 43.29], [6.82, 3.96, 43.29], [6.8, 1.12, 43.29], [6.09, 5.2, 42.74], [1.47, 2.53, 41.21], [7.63, 2.53, 41.14], [4.55, 7.86, 41.08], [4.55, 7.86, 39.55], [-3.24, 7.87, 38.99], [8.44, 1.11, 38.99], [3.84, 6.61, 38.99], [1.47, 2.53, 38.41], [7.63, 2.53, 36.64], [3.11, 7.86, 36.06], [5.26, 6.61, 36.06], [0.65, 1.12, 35.99], [4.54, 7.85, 35.49], [4.49, 7.78, 33.96], [1.5, 2.58, 33.88], [7.67, 2.58, 33.92], [7.68, 2.57, 32.39], [-0.12, 2.63, 31.83], [6.93, 3.8, 31.81], [6.99, 1.32, 31.83], [4.59, 7.98, 31.09], [1.47, 2.53, 51.01], [1.58, 5.2, 50.5], [3.73, 3.96, 50.5], [3.73, 6.44, 50.5], [3.01, 5.2, 49.94], [3.01, 5.19, 48.4], [4.55, 2.54, 48.39], [1.47, 2.53, 48.32], [1.47, 7.86, 46.78], [2.91, 2.54, 46.23], [5.36, 1.11, 46.24], [5.38, 3.95, 46.23], [3.01, 5.2, 45.65], [4.55, 2.53, 43.88], [4.65, 5.19, 43.29], [2.2, 6.62, 43.29], [2.18, 3.79, 43.29], [1.47, 7.86, 42.74], [6.09, 5.2, 41.21], [3.01, 5.2, 41.14], [4.55, 2.53, 41.08], [4.55, 2.53, 39.55], [5.99, 2.54, 38.99], [3.82, 3.78, 38.99], [3.84, 1.28, 38.99], [6.09, 5.2, 38.41], [3.01, 5.2, 36.64], [3.12, 2.54, 36.05], [5.28, 1.28, 36.08], [5.27, 3.79, 36.07], [4.57, 2.52, 35.53], [4.6, 2.51, 33.99], [6.0, 5.22, 33.86], [2.93, 4.88, 33.41], [3.03, 5.22, 31.92], [4.49, 5.28, 31.48], [2.29, 6.52, 31.6], [2.34, 4.08, 31.05], [4.64, 2.5, 31.36], [6.09, 5.2, 51.01], [-3.04, 7.86, 50.5], [-0.88, 6.62, 50.5], [3.73, 1.11, 50.5], [-1.6, 7.86, 49.94], [-1.6, 7.86, 48.4], [-0.07, 5.2, 48.39], [6.09, 5.2, 48.32], [1.47, 2.53, 46.78], [-1.7, 5.21, 46.23], [0.74, 3.78, 46.24], [0.76, 6.61, 46.23], [-1.61, 7.86, 45.65], [-0.07, 5.2, 43.88], [0.03, 7.85, 43.29], [2.2, 1.29, 43.29], [-2.43, 6.45, 43.29], [1.47, 2.53, 42.74], [1.47, 7.86, 41.21], [-1.6, 7.86, 41.14], [-0.07, 5.2, 41.08], [-0.07, 5.2, 39.55], [1.37, 5.21, 38.99], [-0.8, 6.44, 38.99], [-0.78, 3.95, 38.99], [1.47, 7.86, 38.41], [-1.6, 7.86, 36.64], [-1.52, 5.21, 36.01], [0.65, 3.97, 36.04], [0.66, 6.45, 36.05], [-0.07, 5.21, 35.48], [-0.04, 5.23, 33.95], [1.52, 7.83, 33.87], [-1.6, 7.93, 33.92], [-1.62, 7.92, 32.38], [-0.18, 7.88, 31.81], [2.32, 1.18, 31.82], [-2.36, 6.69, 31.85], [-0.17, 5.28, 31.23]], "largest_force_eV_per_A": 0.071}, "notes_on_the_results": {"warnings": ["The slab of InSb carries a field, by which its levels are put 0.30 eV lower at the interface than in its middle. The values are less sure for that.", "Alone, the slab of InSb has states deep in its gap, as a face that isn't fully reconstructed does. Its bare levels, the dipole and the work may therefore be far from a real surface's, and so may the line-up where the crystals hardly bond.", "Spin–orbit coupling may close or invert InSb's gap, so its edges may be out by a few tenths of an eV.", "In the slab of Ba₃P₂O₈, the elements' potentials have shifted from the bulk's by amounts that differ by 0.37 eV, and their mean places its edges.", "The joined cell has next to no gap in r²SCAN, so the offsets depend on how the states there are filled.", "The comparison with measurements had no search of the whole zone, and took every spin–orbit shift from r²SCAN, so it doesn't test how the edges of InSb are found here."], "why_null": "Values of bare_ionisation_energy_eV and bare_electron_affinity_eV that aren't known to be sound are left out."}, "run_times": ["structure search with the learned potential PET-MAD and D3 (165 atoms): 356 s on 16 vCPUs (Intel Xeon).", "r²SCAN+rVV10 potentials and edges of a bulk crystal in our DFT code, 2 runs (2 to 13 atoms): 5 s each on 16 vCPUs (AMD EPYC).", "HSE06 band edges of a bulk crystal in our DFT code, 2 runs (2 to 13 atoms): 6 to 21 s each on 16 vCPUs (AMD EPYC, Intel Xeon).", "r²SCAN+rVV10 relaxation of a slab in our DFT code, 5 runs (48 to 165 atoms): 46 to 982 s each on 16 vCPUs (AMD EPYC).", "r²SCAN+rVV10 single point of a slab in our DFT code, 5 runs (48 to 165 atoms): 64 to 1,004 s each on 16 vCPUs (AMD EPYC, Intel Xeon).", "HSE06 band edges of InSb, at listed points and over the zone, in our DFT code (2 atoms): 8 s on 16 vCPUs (AMD EPYC).", "HSE06 band edges of InSb over the zone, without and with spin–orbit coupling, each started from r²SCAN, in our DFT code (2 atoms): 74 s on 16 vCPUs (Intel Xeon).", "HSE06 band edges of Ba₃P₂O₈, at listed points and over the zone, in our DFT code (13 atoms): 19 s on 16 vCPUs (AMD EPYC)."]}